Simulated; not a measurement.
{"series": "P in silicides, between the sites", "what_changes": "the host", "about": "These values are gathered from the members' own records, and the series may have further members that aren't given here. A pair of members is compared in the methods that have both. The methods disagree on it if two put it in opposite orders, each by more than any stated margin, and it's otherwise too close to tell if one is within that margin. Signs are counted likewise. A percentage is null where the mean size is within the margin. Agreement between methods doesn't show that they're right.", "quantities": [{"quantity": "the static solution energy from the guest's element, in eV", "methods_and_checks": ["The guest's element is taken as P₂ gas, which is not its standard state. Calculated in VASP, in an ideal crystal, at r²SCAN's structures, which began from learned potentials' searches. The other methods are single points. We found no sound measurement for this sort of guest and host, so these values are unchecked."], "members": [{"member": "C49 TiSi₂", "note": "In its lowest form the guest has taken a host atom's site, and pushed that atom out. In the lowest interstitial at least one of the host's atoms has left its own site, which may take a high barrier. The values assume that such an atom stays near, though it may go off altogether and leave the guest with a vacancy. By the quicker settings, the guest in the undisturbed crystal lies about 0.9 eV higher, and would have a higher solution energy, a stronger binding to vacancies and perhaps a lower barrier, by up to that much. Its own record lists a doubt.", "r²SCAN": 3.49, "r²SCAN+rVV10": 3.35, "PBEsol": 3.2, "RPBE": 3.55}, {"member": "TiSi", "r²SCAN": 2.09, "r²SCAN+rVV10": 1.91, "PBEsol": 1.53, "RPBE": 2.13}, {"member": "TiSi₂", "note": "In its lowest form the guest has taken a host atom's site, and pushed that atom out. In the lowest interstitial at least one of the host's atoms has left its own site, which may take a high barrier. The values assume that such an atom stays near, though it may go off altogether and leave the guest with a vacancy. By the quicker settings, the guest in the undisturbed crystal lies about 0.3 eV higher, and would have a higher solution energy, a stronger binding to vacancies and perhaps a lower barrier, by up to that much. Its own record lists a doubt.", "r²SCAN": 1.05, "r²SCAN+rVV10": 0.9, "PBEsol": 0.9, "RPBE": 1.43}, {"member": "Ti₅Si₃", "r²SCAN": -3.29, "r²SCAN+rVV10": -3.52, "PBEsol": -3.64, "RPBE": -2.8}, {"member": "VSi₂", "r²SCAN": 3.07, "r²SCAN+rVV10": 2.92, "PBEsol": 2.74, "RPBE": 3.22}, {"member": "CoSi", "note": "In its lowest form the guest has taken a host atom's site, and pushed that atom out. Its own record lists a doubt.", "r²SCAN": 4.95, "r²SCAN+rVV10": 4.83, "PBEsol": 4.36, "RPBE": 4.62}, {"member": "CoSi₂", "note": "In its lowest form the guest has taken a host atom's site, and pushed that atom out.", "r²SCAN": 0.22, "r²SCAN+rVV10": 0.01, "PBEsol": -0.2, "RPBE": 0.41}, {"member": "NiSi", "note": "In its lowest form the guest has taken a host atom's site, and pushed that atom out. In the lowest interstitial at least one of the host's atoms has left its own site, which may take a high barrier. The values assume that such an atom stays near, though it may go off altogether and leave the guest with a vacancy. By the quicker settings, the guest in the undisturbed crystal lies about 1.6 eV higher, and would have a higher solution energy, a stronger binding to vacancies and perhaps a lower barrier, by up to that much. Its own record lists a doubt.", "r²SCAN": 1.8, "r²SCAN+rVV10": 1.64, "PBEsol": 1.46, "RPBE": 1.87}, {"member": "NiSi₂", "r²SCAN": 3.28, "r²SCAN+rVV10": 3.14, "PBEsol": 2.52, "RPBE": 2.86}, {"member": "Ni₂Si", "note": "In its lowest form the guest has taken a host atom's site, and pushed that atom out. In the lowest interstitial at least one of the host's atoms has left its own site, which may take a high barrier. The values assume that such an atom stays near, though it may go off altogether and leave the guest with a vacancy. By the quicker settings, the guest in the undisturbed crystal lies about 0.6 eV higher, and would have a higher solution energy, a stronger binding to vacancies and perhaps a lower barrier, by up to that much. Its own record lists a doubt.", "r²SCAN": 2.34, "r²SCAN+rVV10": 2.19, "PBEsol": 1.97, "RPBE": 2.43}, {"member": "Ni₃Si", "note": "Its own record lists a doubt.", "r²SCAN+rVV10": 1.92, "PBEsol": 1.67, "RPBE": 1.78}, {"member": "ZrSi₂", "note": "In its lowest form the guest has taken a host atom's site, and pushed that atom out. In the lowest interstitial at least one of the host's atoms has left its own site, which may take a high barrier. The values assume that such an atom stays near, though it may go off altogether and leave the guest with a vacancy. By the quicker settings, the guest in the undisturbed crystal lies about 1.2 eV higher, and would have a higher solution energy, a stronger binding to vacancies and perhaps a lower barrier, by up to that much. Its own record lists a doubt.", "r²SCAN": 2.01, "r²SCAN+rVV10": 1.85, "PBEsol": 1.74, "RPBE": 2.23}, {"member": "NbSi₂", "r²SCAN": 2.03, "r²SCAN+rVV10": 1.88, "PBEsol": 1.82, "RPBE": 2.38}, {"member": "MoSi₂", "note": "Its own record lists a doubt.", "r²SCAN": 4.75, "r²SCAN+rVV10": 4.59, "PBEsol": 4.25, "RPBE": 4.7}, {"member": "Mo₃Si", "r²SCAN": 4.46, "r²SCAN+rVV10": 4.36, "PBEsol": 4.08, "RPBE": 4.34}, {"member": "RhSi", "note": "In its lowest form the guest has taken a host atom's site, and pushed that atom out. In the lowest interstitial at least one of the host's atoms has left its own site, which may take a high barrier. The values assume that such an atom stays near, though it may go off altogether and leave the guest with a vacancy. By the quicker settings, the guest in the undisturbed crystal lies about 0.8 eV higher, and would have a higher solution energy, a stronger binding to vacancies and perhaps a lower barrier, by up to that much. Its own record lists a doubt.", "r²SCAN": 1.55, "r²SCAN+rVV10": 1.4, "PBEsol": 1.54, "RPBE": 1.87}, {"member": "Pd₂Si", "r²SCAN+rVV10": -0.56, "PBEsol": -0.64, "RPBE": -0.13}, {"member": "TaSi₂", "r²SCAN": 3.15, "r²SCAN+rVV10": 2.99, "PBEsol": 2.82, "RPBE": 3.36}, {"member": "WSi₂", "note": "Its own record lists a doubt.", "r²SCAN": 5.66, "r²SCAN+rVV10": 5.52, "PBEsol": 5.22, "RPBE": 5.59}, {"member": "IrSi", "note": "In its lowest form the guest has taken a host atom's site, and pushed that atom out. In the lowest interstitial at least one of the host's atoms has left its own site, which may take a high barrier. The values assume that such an atom stays near, though it may go off altogether and leave the guest with a vacancy. By the quicker settings, the guest in the undisturbed crystal lies about 0.9 eV higher, and would have a higher solution energy, a stronger binding to vacancies and perhaps a lower barrier, by up to that much. Its own record lists a doubt.", "r²SCAN+rVV10": 0.86, "PBEsol": 0.95, "RPBE": 1.31}]}, {"quantity": "the static migration barrier in the easiest direction, in eV", "methods_and_checks": ["Calculated in VASP, in an ideal crystal, at r²SCAN's structures, which began from learned potentials' searches. The other methods are single points. We found no sound measurement for this sort of guest and host, so these values are unchecked."], "members": [{"member": "C49 TiSi₂", "note": "In its lowest form the guest has taken a host atom's site, and pushed that atom out. In the lowest interstitial at least one of the host's atoms has left its own site, which may take a high barrier. The values assume that such an atom stays near, though it may go off altogether and leave the guest with a vacancy. By the quicker settings, the guest in the undisturbed crystal lies about 0.9 eV higher, and would have a higher solution energy, a stronger binding to vacancies and perhaps a lower barrier, by up to that much. With vacancies in equilibrium, r²SCAN has at most about 10^-33 of the guests as interstitials at 400 °C. Its own record lists a doubt.", "r²SCAN": 0.87, "r²SCAN+rVV10": 0.87, "PBEsol": 0.77, "RPBE": 0.75}, {"member": "TiSi", "note": "With vacancies in equilibrium, r²SCAN has at most about 10^-27 of the guests as interstitials at 400 °C.", "r²SCAN": 1.44, "r²SCAN+rVV10": 1.47, "PBEsol": 1.54, "RPBE": 1.4}, {"member": "TiSi₂", "note": "In its lowest form the guest has taken a host atom's site, and pushed that atom out. In the lowest interstitial at least one of the host's atoms has left its own site, which may take a high barrier. The values assume that such an atom stays near, though it may go off altogether and leave the guest with a vacancy. By the quicker settings, the guest in the undisturbed crystal lies about 0.3 eV higher, and would have a higher solution energy, a stronger binding to vacancies and perhaps a lower barrier, by up to that much. With vacancies in equilibrium, r²SCAN has at most about 10^-18 of the guests as interstitials at 400 °C. Its own record lists a doubt.", "r²SCAN": 0.45, "r²SCAN+rVV10": 0.46, "RPBE": 0.37}, {"member": "Ti₅Si₃", "note": "Its own record lists a doubt.", "r²SCAN": 3.22, "r²SCAN+rVV10": 3.26, "PBEsol": 3.2, "RPBE": 3.03}, {"member": "VSi₂", "note": "With vacancies in equilibrium, r²SCAN has at most about 10^-32 of the guests as interstitials at 400 °C. Its own record lists a doubt.", "r²SCAN": 1.41, "r²SCAN+rVV10": 1.41, "PBEsol": 1.29, "RPBE": 1.21}, {"member": "CoSi", "note": "In its lowest form the guest has taken a host atom's site, and pushed that atom out. With vacancies in equilibrium, r²SCAN has at most about 10^-40 of the guests as interstitials at 400 °C. Its own record lists a doubt.", "r²SCAN": 0.85, "r²SCAN+rVV10": 0.86, "PBEsol": 0.8, "RPBE": 0.68}, {"member": "CoSi₂", "note": "In its lowest form the guest has taken a host atom's site, and pushed that atom out. With vacancies in equilibrium, r²SCAN has at most about 10^-8 of the guests as interstitials at 400 °C.", "r²SCAN": 2.82, "r²SCAN+rVV10": 2.85, "PBEsol": 2.63, "RPBE": 2.49}, {"member": "NiSi", "note": "In its lowest form the guest has taken a host atom's site, and pushed that atom out. In the lowest interstitial at least one of the host's atoms has left its own site, which may take a high barrier. The values assume that such an atom stays near, though it may go off altogether and leave the guest with a vacancy. By the quicker settings, the guest in the undisturbed crystal lies about 1.6 eV higher, and would have a higher solution energy, a stronger binding to vacancies and perhaps a lower barrier, by up to that much. With vacancies in equilibrium, r²SCAN has at most about 10^-19 of the guests as interstitials at 400 °C. Its own record lists a doubt.", "r²SCAN": 1.63, "r²SCAN+rVV10": 1.62, "PBEsol": 1.4, "RPBE": 1.45}, {"member": "NiSi₂", "note": "With vacancies in equilibrium, r²SCAN has at most about 10^-26 of the guests as interstitials at 400 °C. Its own record lists a doubt.", "r²SCAN": 0.68, "r²SCAN+rVV10": 0.69, "PBEsol": 0.42, "RPBE": 0.4}, {"member": "Ni₂Si", "note": "In its lowest form the guest has taken a host atom's site, and pushed that atom out. In the lowest interstitial at least one of the host's atoms has left its own site, which may take a high barrier. The values assume that such an atom stays near, though it may go off altogether and leave the guest with a vacancy. By the quicker settings, the guest in the undisturbed crystal lies about 0.6 eV higher, and would have a higher solution energy, a stronger binding to vacancies and perhaps a lower barrier, by up to that much. With vacancies in equilibrium, r²SCAN has at most about 10^-22 of the guests as interstitials at 400 °C. Its own record lists a doubt.", "r²SCAN": 0.85, "r²SCAN+rVV10": 0.89, "PBEsol": 0.9, "RPBE": 0.62}, {"member": "Ni₃Si", "note": "With vacancies in equilibrium, r²SCAN has at most about 10^-20 of the guests as interstitials at 400 °C. Its own record lists a doubt.", "r²SCAN": 0.55, "r²SCAN+rVV10": 0.56, "PBEsol": 0.51, "RPBE": 0.5}, {"member": "ZrSi₂", "note": "In its lowest form the guest has taken a host atom's site, and pushed that atom out. In the lowest interstitial at least one of the host's atoms has left its own site, which may take a high barrier. The values assume that such an atom stays near, though it may go off altogether and leave the guest with a vacancy. By the quicker settings, the guest in the undisturbed crystal lies about 1.2 eV higher, and would have a higher solution energy, a stronger binding to vacancies and perhaps a lower barrier, by up to that much. With vacancies in equilibrium, r²SCAN has at most about 10^-22 of the guests as interstitials at 400 °C. Its own record lists a doubt.", "r²SCAN": 1.07, "r²SCAN+rVV10": 1.09, "PBEsol": 1.01, "RPBE": 0.94}, {"member": "NbSi₂", "note": "With vacancies in equilibrium, r²SCAN has at most about 10^-24 of the guests as interstitials at 400 °C. Its own record lists a doubt.", "r²SCAN": 0.81, "r²SCAN+rVV10": 0.79, "PBEsol": 0.66, "RPBE": 0.65}, {"member": "MoSi₂", "note": "With vacancies in equilibrium, r²SCAN has at most about 10^-40 of the guests as interstitials at 400 °C. Its own record lists a doubt.", "r²SCAN": 1.28, "r²SCAN+rVV10": 1.34, "PBEsol": 1.43, "RPBE": 1.25}, {"member": "Mo₃Si", "note": "With vacancies in equilibrium, r²SCAN has at most about 10^-35 of the guests as interstitials at 400 °C.", "r²SCAN": 0.16, "r²SCAN+rVV10": 0.15, "PBEsol": 0.13, "RPBE": 0.13}, {"member": "RhSi", "note": "In its lowest form the guest has taken a host atom's site, and pushed that atom out. In the lowest interstitial at least one of the host's atoms has left its own site, which may take a high barrier. The values assume that such an atom stays near, though it may go off altogether and leave the guest with a vacancy. By the quicker settings, the guest in the undisturbed crystal lies about 0.8 eV higher, and would have a higher solution energy, a stronger binding to vacancies and perhaps a lower barrier, by up to that much. With vacancies in equilibrium, r²SCAN has at most about 10^-17 of the guests as interstitials at 400 °C. Its own record lists a doubt.", "r²SCAN": 1.03, "r²SCAN+rVV10": 1.04, "PBEsol": 0.84, "RPBE": 0.84}, {"member": "Pd₂Si", "note": "Its own record lists a doubt.", "r²SCAN": 2.53, "r²SCAN+rVV10": 2.68, "PBEsol": 2.81, "RPBE": 2.3}, {"member": "TaSi₂", "note": "With vacancies in equilibrium, r²SCAN has at most about 10^-31 of the guests as interstitials at 400 °C. Its own record lists a doubt.", "r²SCAN": 0.8, "r²SCAN+rVV10": 0.79, "PBEsol": 0.66, "RPBE": 0.63}, {"member": "WSi₂", "note": "With vacancies in equilibrium, r²SCAN has at most about 10^-46 of the guests as interstitials at 400 °C. Its own record lists a doubt.", "r²SCAN": 1.2, "r²SCAN+rVV10": 1.24, "PBEsol": 1.08, "RPBE": 0.96}, {"member": "IrSi", "note": "In its lowest form the guest has taken a host atom's site, and pushed that atom out. In the lowest interstitial at least one of the host's atoms has left its own site, which may take a high barrier. The values assume that such an atom stays near, though it may go off altogether and leave the guest with a vacancy. By the quicker settings, the guest in the undisturbed crystal lies about 0.9 eV higher, and would have a higher solution energy, a stronger binding to vacancies and perhaps a lower barrier, by up to that much. With vacancies in equilibrium, r²SCAN has at most about 10^-12 of the guests as interstitials at 400 °C. Its own record lists a doubt.", "r²SCAN": 1.33, "r²SCAN+rVV10": 1.34, "PBEsol": 1.12, "RPBE": 1.1}]}, {"quantity": "log₁₀ of a lone interstitial's diffusivity in m²/s, in the fastest direction at 400 °C, by transition-state theory with the guest's own vibrations", "methods_and_checks": ["Calculated in VASP, in an ideal crystal, at r²SCAN's structures, which began from learned potentials' searches. The other methods are single points. We found no sound measurement for this sort of guest and host, so these values are unchecked."], "members": [{"member": "C49 TiSi₂", "note": "In its lowest form the guest has taken a host atom's site, and pushed that atom out. In the lowest interstitial at least one of the host's atoms has left its own site, which may take a high barrier. The values assume that such an atom stays near, though it may go off altogether and leave the guest with a vacancy. By the quicker settings, the guest in the undisturbed crystal lies about 0.9 eV higher, and would have a higher solution energy, a stronger binding to vacancies and perhaps a lower barrier, by up to that much. With vacancies in equilibrium, r²SCAN has at most about 10^-33 of the guests as interstitials at 400 °C. Its own record lists a doubt.", "r²SCAN": -13.7, "r²SCAN+rVV10": -13.7, "PBEsol": -13.1, "RPBE": -12.9}, {"member": "TiSi", "note": "With vacancies in equilibrium, r²SCAN has at most about 10^-27 of the guests as interstitials at 400 °C.", "r²SCAN": -17.5, "r²SCAN+rVV10": -17.7, "PBEsol": -18.3, "RPBE": -17.2}, {"member": "TiSi₂", "note": "In its lowest form the guest has taken a host atom's site, and pushed that atom out. In the lowest interstitial at least one of the host's atoms has left its own site, which may take a high barrier. The values assume that such an atom stays near, though it may go off altogether and leave the guest with a vacancy. By the quicker settings, the guest in the undisturbed crystal lies about 0.3 eV higher, and would have a higher solution energy, a stronger binding to vacancies and perhaps a lower barrier, by up to that much. With vacancies in equilibrium, r²SCAN has at most about 10^-18 of the guests as interstitials at 400 °C. Its own record lists a doubt.", "r²SCAN": -11.3, "r²SCAN+rVV10": -11.3, "PBEsol": -10.7, "RPBE": -10.8}, {"member": "Ti₅Si₃", "note": "Its own record lists a doubt.", "r²SCAN": -30.2, "r²SCAN+rVV10": -30.5, "PBEsol": -30.1, "RPBE": -28.8}, {"member": "VSi₂", "note": "With vacancies in equilibrium, r²SCAN has at most about 10^-32 of the guests as interstitials at 400 °C. Its own record lists a doubt.", "r²SCAN": -16.4, "r²SCAN+rVV10": -16.5, "PBEsol": -15.5, "RPBE": -14.9}, {"member": "CoSi", "note": "In its lowest form the guest has taken a host atom's site, and pushed that atom out. With vacancies in equilibrium, r²SCAN has at most about 10^-40 of the guests as interstitials at 400 °C. Its own record lists a doubt.", "r²SCAN": -13.3, "r²SCAN+rVV10": -13.3, "PBEsol": -12.8, "RPBE": -12.1}, {"member": "CoSi₂", "note": "In its lowest form the guest has taken a host atom's site, and pushed that atom out. With vacancies in equilibrium, r²SCAN has at most about 10^-8 of the guests as interstitials at 400 °C.", "r²SCAN": -27.7, "r²SCAN+rVV10": -27.8, "PBEsol": -26.3, "RPBE": -25.2}, {"member": "NiSi", "note": "In its lowest form the guest has taken a host atom's site, and pushed that atom out. In the lowest interstitial at least one of the host's atoms has left its own site, which may take a high barrier. The values assume that such an atom stays near, though it may go off altogether and leave the guest with a vacancy. By the quicker settings, the guest in the undisturbed crystal lies about 1.6 eV higher, and would have a higher solution energy, a stronger binding to vacancies and perhaps a lower barrier, by up to that much. With vacancies in equilibrium, r²SCAN has at most about 10^-19 of the guests as interstitials at 400 °C. Its own record lists a doubt.", "r²SCAN": -19.5, "r²SCAN+rVV10": -19.4, "PBEsol": -17.9, "RPBE": -18.1}, {"member": "NiSi₂", "note": "With vacancies in equilibrium, r²SCAN has at most about 10^-26 of the guests as interstitials at 400 °C. Its own record lists a doubt.", "r²SCAN": -11.7, "r²SCAN+rVV10": -11.6, "RPBE": -9.8}, {"member": "Ni₂Si", "note": "In its lowest form the guest has taken a host atom's site, and pushed that atom out. In the lowest interstitial at least one of the host's atoms has left its own site, which may take a high barrier. The values assume that such an atom stays near, though it may go off altogether and leave the guest with a vacancy. By the quicker settings, the guest in the undisturbed crystal lies about 0.6 eV higher, and would have a higher solution energy, a stronger binding to vacancies and perhaps a lower barrier, by up to that much. With vacancies in equilibrium, r²SCAN has at most about 10^-22 of the guests as interstitials at 400 °C. Its own record lists a doubt.", "r²SCAN": -12.5, "r²SCAN+rVV10": -12.8, "PBEsol": -12.9, "RPBE": -10.6}, {"member": "Ni₃Si", "note": "With vacancies in equilibrium, r²SCAN has at most about 10^-20 of the guests as interstitials at 400 °C. Its own record lists a doubt.", "r²SCAN": -11.3, "r²SCAN+rVV10": -11.4, "PBEsol": -11.0, "RPBE": -10.8}, {"member": "ZrSi₂", "note": "In its lowest form the guest has taken a host atom's site, and pushed that atom out. In the lowest interstitial at least one of the host's atoms has left its own site, which may take a high barrier. The values assume that such an atom stays near, though it may go off altogether and leave the guest with a vacancy. By the quicker settings, the guest in the undisturbed crystal lies about 1.2 eV higher, and would have a higher solution energy, a stronger binding to vacancies and perhaps a lower barrier, by up to that much. With vacancies in equilibrium, r²SCAN has at most about 10^-22 of the guests as interstitials at 400 °C. Its own record lists a doubt.", "r²SCAN": -14.7, "r²SCAN+rVV10": -14.9, "PBEsol": -14.3, "RPBE": -13.7}, {"member": "NbSi₂", "note": "With vacancies in equilibrium, r²SCAN has at most about 10^-24 of the guests as interstitials at 400 °C. Its own record lists a doubt.", "r²SCAN": -12.6, "r²SCAN+rVV10": -12.5, "PBEsol": -11.3, "RPBE": -11.3}, {"member": "MoSi₂", "note": "With vacancies in equilibrium, r²SCAN has at most about 10^-40 of the guests as interstitials at 400 °C. Its own record lists a doubt.", "r²SCAN": -15.6, "r²SCAN+rVV10": -15.9, "PBEsol": -16.4, "RPBE": -15.2}, {"member": "Mo₃Si", "note": "With vacancies in equilibrium, r²SCAN has at most about 10^-35 of the guests as interstitials at 400 °C.", "r²SCAN": -8.3, "r²SCAN+rVV10": -8.3, "PBEsol": -8.4, "RPBE": -8.3}, {"member": "RhSi", "note": "In its lowest form the guest has taken a host atom's site, and pushed that atom out. In the lowest interstitial at least one of the host's atoms has left its own site, which may take a high barrier. The values assume that such an atom stays near, though it may go off altogether and leave the guest with a vacancy. By the quicker settings, the guest in the undisturbed crystal lies about 0.8 eV higher, and would have a higher solution energy, a stronger binding to vacancies and perhaps a lower barrier, by up to that much. With vacancies in equilibrium, r²SCAN has at most about 10^-17 of the guests as interstitials at 400 °C. Its own record lists a doubt.", "r²SCAN": -15.1, "r²SCAN+rVV10": -15.2, "PBEsol": -13.6, "RPBE": -13.6}, {"member": "Pd₂Si", "note": "Its own record lists a doubt.", "r²SCAN": -25.4, "r²SCAN+rVV10": -26.5, "PBEsol": -27.5, "RPBE": -23.7}, {"member": "TaSi₂", "note": "With vacancies in equilibrium, r²SCAN has at most about 10^-31 of the guests as interstitials at 400 °C. Its own record lists a doubt.", "r²SCAN": -12.4, "r²SCAN+rVV10": -12.3, "PBEsol": -11.3, "RPBE": -11.1}, {"member": "WSi₂", "note": "With vacancies in equilibrium, r²SCAN has at most about 10^-46 of the guests as interstitials at 400 °C. Its own record lists a doubt.", "r²SCAN": -15.1, "r²SCAN+rVV10": -15.4, "PBEsol": -14.1, "RPBE": -13.3}, {"member": "IrSi", "note": "In its lowest form the guest has taken a host atom's site, and pushed that atom out. In the lowest interstitial at least one of the host's atoms has left its own site, which may take a high barrier. The values assume that such an atom stays near, though it may go off altogether and leave the guest with a vacancy. By the quicker settings, the guest in the undisturbed crystal lies about 0.9 eV higher, and would have a higher solution energy, a stronger binding to vacancies and perhaps a lower barrier, by up to that much. With vacancies in equilibrium, r²SCAN has at most about 10^-12 of the guests as interstitials at 400 °C. Its own record lists a doubt.", "r²SCAN": -16.8, "r²SCAN+rVV10": -17.0, "PBEsol": -15.4, "RPBE": -15.1}]}]}